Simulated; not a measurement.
{"title": "Ordered monolayers of R–SiMe₂(NMe₂) (R = biphenyl-4-yl) on α-cristobalite SiO₂(101) with 4.9 single silanols per nm²", "method": "Plane-wave PAW DFT in VASP 6.6.1, at 0 K with no vibrations. rev-vdW-DF2 relaxed the structures, and r²SCAN+rVV10, optB88-vdW and BEEF-vdW are single points on those. The three vdW-DFs use VASP's recommended PAW datasets at 500 eV, and r²SCAN+rVV10 harder ones at 600 eV. The single points have real-space projectors, a dipole correction and on a metal a finer mesh of k-points than the relaxations. Smearing is Gaussian, of 0.15 eV on a metal and otherwise 0.03, and energies are extrapolated to none. At each density, rigid molecules with extended chains were packed from random starts, the learned potential PET-MAD-S with D3 relaxed and varied the best of those, and DFT relaxed the lowest few. The free molecule is the lowest of up to four conformers, with its chain extended.", "known_errors": "This kind of calculation missed our marks against measured monolayers, each of which was compared at its measured density, or else at the one with the lowest energy per molecule. For 33 layers the change of work function was off by 0.5 to 0.6 eV (69 to 87%, by the functional), mostly too negative, which is about as poor as guessing one value. Only 8 of those were measured from a clean face, and there rev-vdW-DF2 was off by 0.4 eV (56%). The tilts of 22 were off by 23° (109%), mostly too large. The thicknesses of 13 were off by 18%, and the densities of 18 by 19%, both mostly too small. The energies are unchecked. A second, harder search of 55 random layers found a packing over 0.1 eV lower for 3 of them, by up to 0.3 eV (16%). It moved their changes of work function, which depend strongly on the packing, by about 0.14 eV (12%) on average, and by up to 1.6 eV. Finer k-points moved 16 layers' energies by at most 0.02 eV (0.3% on average). The layer is a perfect crystal with at most three molecules in its cell, on a flat face. So small a cell can space the heads unevenly, which overstates a layer's crowding. A real layer has disordered chains, domains and pinholes, and may rebuild the face, as thiolates do on Cu, Ag and Au by binding adatoms. The search started from the stated form of the head, with acidic protons free to move, so another form may be lower. No barrier to forming the layer, or to its falling apart, was calculated. The energies leave out the entropy that a gas loses on binding, and any solvent, so they don't by themselves say which density forms. ", "face": {"name": "α-cristobalite SiO₂(101) with 4.9 single silanols per nm²", "made": "The slab was cut from the bulk crystal, with two sheets of tetrahedra. Its lowest layers are held at the bulk's places, and their cut bonds are capped with H. Its top was annealed with the learned potential PET-MAD-S 1.6, and r²SCAN+rVV10 then chose among several forms. It keeps the lattice constants of r²SCAN+rVV10, and was relaxed again in each layer's own cell."}, "molecule": {"formula": "C₁₆H₂₁NSi", "smiles": "CN(C)[Si](C)(C)c1ccc(cc1)c1ccccc1", "R": "biphenyl-4-yl"}, "equation": "O–H* + R–SiMe₂(NMe₂) → O–SiMe₂R* + HNMe₂", "notation": "* marks what is on the face, and a negative energy is downhill from the clean face and the gas. A tilt is from the face's normal, and the thickness runs from the clean face's highest atom to each molecule's highest, both other than H, and is averaged over the cell's molecules. The change of work function is that of the vacuum level over the face, against that under the slab. It leaves out band bending.", "layers": [{"molecules_per_nm²": 2.45, "area_per_molecule_Å²": 40.8, "molecules_in_the_cell": 2, "k_points": "2×2", "energy_of_the_equation_per_molecule_eV": {"rev-vdW-DF2": -1.29, "r²SCAN+rVV10": -1.4, "optB88-vdW": -1.68, "BEEF-vdW": -1.2}, "energy_per_area_in_rev-vdW-DF2_eV_per_nm²": -3.2, "change_of_work_function_eV": {"rev-vdW-DF2": -0.69, "r²SCAN+rVV10": -0.68, "optB88-vdW": -0.69, "BEEF-vdW": -0.68}, "tilt_of_each_tail_degrees": [51, 57], "thickness_Å": 7.1, "each_molecule's_bonds_to_the_face_Å": ["Si–O 1.69", "Si–O 1.69"], "packings_relaxed_with_the_potential": 80, "DFT's_other_packings_above_it_eV_per_molecule": [0.01, 0.07]}], "structure_of_one_layer": {"molecules_per_nm²": 2.45, "cell_Å": [[7.455, -6.346, 0.0], [5.402, 6.346, 0.0], [0.0, 0.0, 42.0]], "atoms_Å": ["O 9.59 -2.07 2.33 held", "Si 10.32 -0.63 2.35 held", "H 10.81 -0.36 1.00 held", "O 9.27 0.52 2.77 held", "Si 5.98 -2.88 2.84 held", "H 5.46 -2.99 1.47 held", "O 7.45 -3.53 2.90 held", "O 6.11 -1.33 3.29 held", "Si 8.96 -3.16 3.35 held", "O 11.53 -0.60 3.41 held", "Si 9.11 1.71 3.87", "O 5.01 -3.67 3.90", "O 8.95 -2.52 4.85", "O 8.92 1.10 5.36", "O 7.72 -4.27 6.37", "Si 8.42 -2.80 6.36", "O 7.33 -1.67 6.82", "Si 9.53 1.25 6.86", "O 11.01 0.58 6.98", "O 4.31 -3.53 7.29", "Si 7.13 -5.37 7.42", "O 9.65 -2.72 7.42", "Si 7.17 -0.43 7.87", "O 8.51 0.50 7.87", "O 7.27 -4.77 8.93", "O 6.87 -0.94 9.38", "O 5.86 1.10 2.33 held", "Si 6.59 2.54 2.35 held", "H 7.08 2.81 1.00 held", "O 5.54 3.69 2.77 held", "Si 2.25 0.29 2.84 held", "H 1.73 0.18 1.47 held", "O 3.73 -0.36 2.90 held", "O 2.38 1.84 3.29 held", "Si 5.23 0.02 3.35 held", "O 7.81 2.58 3.41 held", "Si 5.38 4.88 3.87", "O 1.29 -0.50 3.90", "O 5.26 0.68 4.83", "O 5.18 4.27 5.37", "O 3.98 -1.10 6.30", "Si 4.67 0.38 6.31", "O 3.58 1.51 6.72", "Si 5.80 4.39 6.87", "O 7.28 3.74 6.97", "O 0.54 -0.40 7.33", "Si 3.40 -2.18 7.37", "O 5.88 0.45 7.40", "Si 3.46 2.69 7.85", "O 4.82 3.58 7.89", "O 3.39 -1.58 8.89", "H 4.22 -1.23 9.27", "O 3.27 2.08 9.36", "H 2.42 1.63 9.55", "Si 6.57 -5.26 10.39", "C 5.57 -3.87 11.10", "C 5.55 -6.78 10.08", "C 7.89 -5.86 11.57", "C 7.96 -5.47 12.93", "C 8.77 -6.15 13.83", "C 9.56 -7.24 13.43", "C 9.50 -7.62 12.08", "C 8.68 -6.95 11.18", "C 10.47 -7.94 14.37", "C 10.93 -7.33 15.54", "C 11.82 -7.98 16.40", "C 12.28 -9.26 16.10", "C 11.82 -9.90 14.94", "C 10.92 -9.25 14.09", "H 4.89 -4.26 11.88", "H 6.20 -3.09 11.56", "H 4.95 -3.40 10.32", "H 5.27 -7.16 11.07", "H 6.15 -7.56 9.60", "H 4.63 -6.62 9.50", "H 7.35 -4.63 13.28", "H 8.78 -5.82 14.88", "H 10.11 -8.44 11.71", "H 8.67 -7.29 10.14", "H 10.62 -6.31 15.78", "H 12.18 -7.46 17.29", "H 12.99 -9.77 16.76", "H 12.16 -10.90 14.69", "H 10.55 -9.78 13.21", "Si 6.80 -0.13 10.86", "C 7.20 1.68 10.62", "C 5.06 -0.24 11.53", "C 8.01 -1.00 12.00", "C 8.71 -2.14 11.60", "C 9.71 -2.70 12.40", "C 10.04 -2.13 13.65", "C 9.29 -1.02 14.08", "C 8.30 -0.46 13.26", "C 11.17 -2.65 14.45", "C 11.65 -3.96 14.27", "C 12.74 -4.44 15.00", "C 13.38 -3.62 15.93", "C 12.91 -2.32 16.13", "C 11.83 -1.84 15.39", "H 6.98 2.22 11.56", "H 8.25 1.87 10.34", "H 6.54 2.12 9.85", "H 4.69 -1.27 11.58", "H 4.36 0.38 10.94", "H 5.06 0.15 12.56", "H 8.53 -2.58 10.61", "H 10.29 -3.54 12.01", "H 9.47 -0.59 15.06", "H 7.76 0.42 13.63", "H 11.15 -4.63 13.57", "H 13.09 -5.47 14.84", "H 14.24 -3.99 16.49", "H 13.42 -1.67 16.84", "H 11.52 -0.80 15.53"]}, "run_times": ["rev-vdW-DF2 relaxation of a molecule in VASP, with the learned potential PET-MAD-S choosing the steps, 2 runs (39 atoms): 600 to 675 s each on 32 vCPUs (AMD EPYC).", "single points of a molecule in VASP, in rev-vdW-DF2, optB88-vdW, BEEF-vdW (39 atoms): 456 s on 32 vCPUs (Intel Xeon).", "single points of a molecule in VASP, in r²SCAN+rVV10 (39 atoms): 665 s on 32 vCPUs (AMD EPYC).", "rev-vdW-DF2 relaxation of a molecule in VASP, with the learned potential PET-MAD-S choosing the steps (10 atoms): 458 s on 8 vCPUs (AMD EPYC).", "single points of a molecule in VASP, in rev-vdW-DF2, optB88-vdW, BEEF-vdW (10 atoms): 708 s on 8 vCPUs (AMD EPYC).", "single points of a molecule in VASP, in r²SCAN+rVV10 (10 atoms): 599 s on 8 vCPUs (AMD EPYC).", "search over packings with the learned potential PET-MAD-S and D3 (114 atoms): 907 s on 32 vCPUs (AMD EPYC).", "rev-vdW-DF2 relaxation in VASP, with the learned potential PET-MAD-S choosing the steps, 6 runs (56 to 114 atoms): 773 to 955 s each on 32 vCPUs (AMD EPYC).", "single points in VASP, in rev-vdW-DF2, optB88-vdW, BEEF-vdW, 2 runs (56 to 114 atoms): 669 to 983 s each on 32 vCPUs (AMD EPYC).", "single points in VASP, in r²SCAN+rVV10, 2 runs (56 to 114 atoms): 595 to 944 s each on 32 vCPUs (AMD EPYC).", "single points in VASP, in rev-vdW-DF2, with spin (114 atoms): 538 s on 32 vCPUs (AMD EPYC)."]}